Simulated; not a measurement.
{"series": "Pairs of Ga on a site of Zr with a defect on a site of O in monoclinic ZrO2, at the charge +1", "what_changes": "the partner", "about": "These values are gathered from the members' own records, and the series may have further members that aren't given here. A pair of members is compared in the methods that have both. The methods disagree on it if two put it in opposite orders, each by more than any stated margin, and it's otherwise too close to tell if one is within that margin. Signs are counted likewise. A percentage is null where the mean size is within the margin. Agreement between methods doesn't show that they're right.", "quantities": [{"quantity": "the relaxation volume with the Fermi level tied to the conduction band's edge, in Å³", "methods_and_checks": ["Plane-wave PAW DFT, from supercells' stresses, with each method on its own lattice. Against measurements, and as a share of their mean size, HSE06 missed the volumes of 12 dopants in Si, Ge, GaAs and diamond by 20% on average, the pressure shifts of 16 levels in Si, Ge, GaAs and InP by 19%, and the traceless dipoles of 6 defects in Si and diamond by 26%, with every clear sign right. Most of those levels' shifts are largely the band's own. No other host was checked, and so no oxide or nitride."], "members": [{"member": "C on a site of O", "HSE06": 0.5, "DD-r²SCAN": -0.3, "r²SCAN": 0.1}, {"member": "a vacancy of O", "HSE06": -4.2, "DD-r²SCAN": -3.7, "r²SCAN": -3.7}], "agreement": {"margin": 0.7, "all methods": {"on_each_member's_sign": {"agree": 1, "disagree": 0, "too_close_to_tell": 1}, "on_each_pair's_order": {"agree": 1, "disagree": 0}}, "DD-r²SCAN against HSE06": {"on_each_member's_sign": {"agree": 1, "disagree": 0, "too_close_to_tell": 1}, "on_each_pair's_order": {"agree": 1, "disagree": 0}, "mean_difference": -0.15, "mean_absolute_difference_as_percent_of_the_mean_size": 27.7, "mean_absolute_difference_in_changes_between_members_as_percent_of_their_mean_size": 27.7}, "r²SCAN against HSE06": {"on_each_member's_sign": {"agree": 1, "disagree": 0, "too_close_to_tell": 1}, "on_each_pair's_order": {"agree": 1, "disagree": 0}, "mean_difference": 0.05, "mean_absolute_difference_as_percent_of_the_mean_size": 19.1, "mean_absolute_difference_in_changes_between_members_as_percent_of_their_mean_size": 19.1}}}]}